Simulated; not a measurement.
{"formula": "Ti10Ga6N", "space_group": "P-31m", "property": "plasma frequency and Fermi velocity", "method": {"name": "r²SCAN", "program": "The DFT code and BoltzTraP2 26.3.1", "known_error": "In our tests on 28 metals, its plasma frequencies missed the measured ones by 13% in the median and were mostly too high, most of all in the magnets Fe and FeSn, at 1.7 and 2.6 times the measured."}, "notes": ["BoltzTraP2 interpolated the bands from 256 irreducible k-points. The sums over the Fermi surface are at 300 K, without spin–orbit coupling. The plasma frequency is Drude's, unscreened. All electrons are taken to have one mean free path λ, which isn't calculated. Correlations that make electrons heavier are left out.", "These are the figures of the magnetic order that is given, and can change much with that order.", "The remaining notes are on the crystal's structure and ground state.", "r²SCAN can give a metal moments that are too large, or that the real one lacks, and can choose the wrong order."], "structure": {"cell": {"a": 7.562, "c": 5.277}, "sites": [["Ti", "2c", "1/3", "2/3", 0], ["Ti", "2d", "1/3", "2/3", 0.5], ["Ti", "6k", 0.2298, 0, 0.2375], ["Ga", "6k", 0.3999, 0, 0.7446], ["N", "1a", 0, 0, 0]], "relaxed_in": "r²SCAN", "starting_structure": "a guess, made by putting other elements into another crystal's structure, and relaxing or resizing it with learned potentials"}, "values": {"plasma_frequency_eV": 2.21, "rms_fermi_velocity_1e5_m_per_s": 2.24, "resistivity_times_mean_free_path_1e-16_ohm_m2": 24.0, "lowest_plasma_frequency_eV": 2.03, "highest_plasma_frequency_eV": 2.52, "resistivity_times_mean_free_path_along_best_axis_1e-16_ohm_m2": 20.4, "resistivity_times_mean_free_path_along_worst_axis_1e-16_ohm_m2": 26.3, "spin_polarisation_of_current_percent": -1}, "ground_state": {"method": "r²SCAN", "program": "dft", "energy_above_hull_meV_per_atom": 4, "magnetic_order": "ferromagnetic"}, "notes_on_the_results": {"notes": ["The plasma frequency is 2.03 eV in the ab plane and 2.52 along c, with a root mean square of 2.21.", "The resistivity times λ is 26.3 × 10⁻¹⁶ Ω m² in the ab plane and 20.4 along c, with a harmonic mean of 24.0.", "The mean plasma frequency is 1.56 eV for the majority spin and 1.57 eV for the minority spin, which add in squares. In these sums the two spins have 0.29 and 0.28 states per eV and atom, with root-mean-square velocities of 2.20 and 2.27 × 10⁵ m/s. With one relaxation time, the current's spin polarisation is 1%, in favour of the minority spin."]}, "run_times": {"this_property": ["r²SCAN single point with band energies, 5 runs (17 atoms, 384 k-points, spin-polarised): from 26 s (bands at 44 k-points) to 68 s (bands at 320 k-points) on 16 vCPUs (AMD EPYC), summing to 4.1 min.", "BoltzTraP2, band interpolation and Boltzmann transport, 3 runs (17 atoms, 20 bands): from 6 s (44 irreducible k-points) to 6 s (256 irreducible k-points) on 4 vCPUs (Intel Xeon), summing to 18 s.", "Together these used 67 vCPU-minutes."]}}